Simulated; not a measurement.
{"formula": "CuOsF7", "space_group": "Imma", "property": "magnetic ground state among collinear orders", "method": {"name": "r²SCAN", "program": "dft", "known_error": "On insulators without a U in our tests, it told rightly whether a magnet has a net moment or is an antiferromagnet in 124 of 135, missed measured ordered moments by 0.4 μB on average, and gave an order to 9 of 22 that really have none. Its competing phases and elements may have used any of our builds. Put on one zero, their energies agreed within 0.13 meV per atom in nine of ten, but about one magnetic run in fifty ended in another state."}, "notes": ["The moments are spins alone, and a site's is that within a sphere whose radius is about 0.4 of its atom's shortest bond. That holds only a third to three quarters of a 4d or 5d ion's spin.", "A label such as F2 counts that element's sites, in the structure's order.", "The values with spin–orbit coupling rest on a further run, with no atom moved and the spins started along c. All the others leave it out.", "The magnetic orders were compared without spin–orbit coupling, which is strong on Os, and can change which is lowest."], "caution": "Some of these results are doubtful; see the notes after them.", "values": {"magnetic_order": "antiferromagnetic", "kind_of_order_is_decided_in_this_method": true, "net_moment_μB_per_formula_unit": 0.0, "site_moments_μB": {"Cu": [0.74, -0.74], "Os": [1.35, -1.35], "F2": [0.17, -0.17], "F3": [0.11, -0.11, 0.06, -0.06]}, "with_spin_orbit": {"sizes_of_spin_moments_μB": {"Cu": 0.74, "Os": 1.31, "F": {"from": 0.0, "to": 0.16}}}, "without_it_on_the_same_k_points": {"sizes_of_spin_moments_μB": {"Cu": 0.74, "Os": 1.36, "F": {"from": 0.0, "to": 0.17}}}, "list_of_orders": [{"order": "the ground state's order (spins opposed in all of the Cu–Cu pairs at 3.50 Å, half of the Cu–Os pairs at 3.73 Å, all of the Os–Os pairs at 4.94 Å and all at 5.61 Å)", "energy_meV_per_magnetic_atom": -23}, {"order": "spins opposed in all of the Cu–Cu pairs at 3.50 Å, half of the Cu–Os pairs at 3.73 Å, none of the Os–Os pairs at 4.94 Å and all at 5.61 Å", "energy_meV_per_magnetic_atom": -22}, {"order": "spins opposed in all of the Cu–Cu pairs at 3.50 Å, half of the Cu–Os pairs at 3.73 Å, all of the Os–Os pairs at 4.94 Å and none at 5.61 Å", "energy_meV_per_magnetic_atom": -21}, {"order": "Cu opposed to Os (spins opposed in none of the Cu–Cu pairs at 3.50 Å, all of the Cu–Os pairs at 3.73 Å, none of the Os–Os pairs at 4.94 Å and none at 5.61 Å)", "energy_meV_per_magnetic_atom": -13.6}, {"order": "parallel spins", "energy_meV_per_magnetic_atom": 0}]}, "structure": {"cell": {"a": 7.026, "b": 11.151, "c": 6.937}, "sites": [["Cu", "4c", 0.25, 0.25, 0.25], ["Os", "4a", 0, 0, 0], ["F", "4e", 0, 0.25, 0.3298], ["F", "8h", 0, 0.0295, 0.7354], ["F", "16j", 0.1897, 0.1197, 0.037]], "relaxed_in": "r²SCAN", "starting_structure": "a guess, made by putting other elements into another crystal's structure, and relaxing or resizing it with learned potentials"}, "ground_state": {"method": "r²SCAN", "program": "dft", "energy_above_hull_meV_per_atom": 6}, "notes_on_the_results": {"notes": ["By their coarse meshes of k-points, the list's energies can be several meV off.", "Spins are opposed in all of the Cu–Cu pairs at 3.51 Å and in half of the Cu–Os pairs at 3.72 Å. The spins form alternating (110) layers, 3.0 Å apart. The pairs that F bridges at over 140° are Cu–F–Cu at 3.51 Å (145°), all opposed.", "This is the lowest state found from 12 collinear starts. The list's distances and energies, per Cu or Os atom, are from rougher runs with fewer k-points, on the structure relaxed from parallel spins. With the two compared states relaxed and with the full k-points, this state lies 25 meV per Cu or Os atom below parallel spins. In rougher runs, whose k-points may differ, another magnetic order lies only 1.9 meV per Cu or Os atom above the one that is given, and has a gap in r²SCAN that is about 0.3 eV narrower. The list leaves out further states, from −21 up.", "In its magnetic order, a distortion strains the crystal by up to 1.0% and shifts atoms by up to 0.03 Å, which is averaged out in the structure that is given. Before that averaging, Cu has 6 F (2 at 1.84, 2 at 2.08 and 2 at 2.15 Å).", "Without a U, the gap in r²SCAN of a compound with moments on an open d shell can be several times too narrow."]}}